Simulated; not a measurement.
{"formula": "RaSbO2Cl", "space_group": "Cmcm", "property": "band gap", "method": {"name": "HSE06, without phonons or spin–orbit coupling, but for the values that name the coupling", "program": "dft", "known_error": "In our tests on 31 oxides and halides of Zn, Cd, Ga, In, Ge, Sn or Sb, HSE06's gap was nearly always narrower than the measured one, by 0.55 eV on average."}, "notes": ["HSE06's band edges were sought on its k-mesh, at points where the ground state's bands lie at or near their edges, and where its own levels pointed to a narrower gap. So a place that symmetry doesn't fix is usually taken from those bands, and is only rough.", "The change that spin–orbit coupling makes to the gap is from HSE06 made self-consistent with it.", "Coordinates of k are in the reciprocal axes of the conventional cell.", "The remaining notes are on the crystal's structure and ground state.", "Nearly all the compounds of Ra from which the hull is built are copies of like elements' compounds, so a missing competing phase is likelier than usual."], "structure": {"cell": {"a": 5.993, "b": 13.448, "c": 5.574}, "sites": [["Ra", "4c", 0, 0.1295, 0.25], ["Sb", "4c", 0, 0.4345, 0.25], ["O", "8e", 0.2876, 0, 0], ["Cl", "4c", 0, 0.7482, 0.25]], "relaxed_in": "r²SCAN", "starting_structure": "a guess, made by putting other elements into another crystal's structure, with its cell estimated from like compounds, by learned potentials and a fit to DFT's volumes"}, "values": {"band_gap_eV": 3.77, "gap_type": "direct", "valence_top_at": "near k = (0.39, 0, 0)", "conduction_bottom_at": "near k = (0.39, 0, 0)", "least_direct_gap_eV": 3.77, "band_gap_with_spin_orbit_eV": 3.75, "least_direct_gap_with_spin_orbit_eV": 3.75}, "ground_state": {"method": "r²SCAN", "program": "dft", "energy_above_hull_meV_per_atom": 0, "band_gap_eV": 3.12, "band_gap_with_spin_orbit_eV": 3.1, "magnetic_order": "none"}, "notes_on_the_results": {"notes": ["The valence bands are as high at the zone-boundary point k = (0.5, 0.5, 0), to within 0.01 eV."]}, "run_times": {"this_property": ["HSE06 single point with band energies, 2 runs (10 atoms, bands at 4 k-points): 8 s (3×3×3 k-mesh) and 15 s (32 k-points) on 16 vCPUs (Intel Xeon).", "HSE06+SOC single point with band energies (10 atoms, 3×3×3 k-mesh, bands at 4 k-points): 9.9 min on 32 vCPUs (Intel Xeon).", "Together these used 5.4 vCPU-hours."]}}